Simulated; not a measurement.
{"film": "amorphous InGaZnO₄", "defect": "one H in an oxygen vacancy", "series": "Single H atoms in oxygen vacancies in amorphous InGaZnO₄, from site to site", "method": "Plane-wave PAW DFT in our DFT code, at the one k-point (¼, ¼, ¼) and at the film's own fixed lattice. r²SCAN found the structures, with the middle of a smooth cutoff at 330 eV in the searches and then at 540 eV. HSE06, DD-PBE0 and HISS are single points at those structures, at 510 eV. DD-PBE0 has 1/ε∞ = 0.276 of exact exchange, by the film's calculated ε∞, and HISS is a double range-separated hybrid. An even number of electrons was relaxed without spin, and then tested for a lower magnetic state in r²SCAN, but in the hybrids only at saddles with a narrow gap. \"HSE06, relaxed\" is no single point, but has each structure converged again in HSE06. At each charge DFT relaxed starting structures about the site, and for a full shell that stayed there a learned potential proposed more. The lowest form at the site was taken, which needn't be the lowest in the cell. Where hops were searched, it then settled, step by step, into any lower minimum that it reaches with its electrons kept, either over less than 0.2 eV or, if that minimum is no hop away, by a way no higher than its lowest hop. Values are for the settled form unless they say otherwise. Only forms with the H on metal were searched, and a hydroxyl beside trapped electrons may lie lower. Further electrons count as the defect's if a metal within 4.2 Å of the H has a good share of them, so their trap may be a new bond beside it. Some starts at −1 moved metals or an O by 1 to 3 Å to make room for one, and how fast such a form arises is unknown. The learned potential followed up only the first round of those starts, and only where that gave a new or lower form. A hop moves an O or H by over 1.5 Å to another site, or changes what an H is bonded to. It keeps any trapped electrons at every minimum and saddle on its way, and in r²SCAN has a barrier back of at least 0.15 eV. Its barrier is r²SCAN's highest saddle over the start, with no zero-point energy or correction for images. Where it has several, those within 0.1 eV of that one were tested too, and some lower ones, as where its prefactor is large. Its rate adds the waiting time over any of them that lengthens the wait by a quarter or more in some method. An untested one may still be the slowest. A rate is along that one way, and counts no time in any minimum but the start. A hop's end may fall further. A single hop may be undone, so these aren't the activation energies of diffusion. Climbing-image nudged elastic bands (NEBs) ran towards the likeliest neighbouring minima. A saddle was sought at each hump, and any that converged was relaxed down both sides, until saddles, or NEBs with no hump, joined the two ends, or a few rounds had run. The lowest hops found are given, with each sort of end in turn. Rates are from harmonic transition-state theory with quantum modes and no thermal expansion, times Skodje and Truhlar's tunnelling factor for a parabolic barrier. A prefactor is one saddle's rate divided by exp(−barrier/kT), so it includes the zero-point energy, which the barrier leaves out. Every method's rate has r²SCAN's prefactor, in which any other mode within 15 cm⁻¹ of zero counts as 15. The modes are the whole cell's, at the lower cutoff. Structures and charges are r²SCAN's. In, Ga and Zn count as bonded to O within 2.65, 2.35 and 2.5 Å, and to H within 2.45, 2.2 and 2.25. A bond to O is broken or made if it passes that by 0.15 Å on both sides. Coordinates are in Å from the O, the vacant site, the H or the middle of two H.", "film's_making": "The film is modelled by 8 cubic, periodic and stoichiometric cells of 168 atoms, with no surface and no hydrogen of their own. A learned potential cooled each from a melt, at 10 K/ps from 1,900 to 700 K, at no pressure. r²SCAN relaxed the cells to zero pressure, though a cube keeps a shear stress of about 1 GPa, and aged them: it put a vacancy (neutral, and +2) or a proton at each O, or a hydride beside each metal atom, relaxed, undid that and relaxed again, and kept any form that was over 0.04 eV lower with no O–O or metal–metal bond. A wider search can still find lower ones. A sputtered or ALD film isn't made so, and its structure may differ.", "known_errors": "At 34 sites r²SCAN's search was repeated with twice the effort and another seed. Of their 50 lowest barriers, 37 stayed within 0.05 eV. The rest moved by a median of 24%, and three several-fold, mostly as the defect began in another form. At the full cutoff and with opposite finite differences, 12 hops' r²SCAN prefactors moved by 0.08 of a decade (root mean square; 20%), but the harmonic approximation itself wasn't tested. Converged again in cells eight times as large, in r²SCAN at the lower cutoff, 61 barriers moved by 0.10 eV (root mean square; 12% of their mean), and most where the defect rearranges the film widely. Nine more had saddles whose filled level lay over r²SCAN's conduction edge or within 0.3 eV of it, and at least four of those ionised. Even with their electrons kept at the defect, the nine fell by 25% on average (17% in HSE06 at those structures), and two by over 75%. At the same structures, 31 r²SCAN barriers differed in VASP by 0.05 eV (root mean square; 6%). Against the RPA at the same structures, 36 barriers of defects with H were on average 12% lower in r²SCAN, and 7 to 8% in HSE06 and DD-PBE0, while HISS's scattered by 12%. For 24 of bare vacancies, the root mean square difference was 5% in HSE06 and DD-PBE0, 10% in r²SCAN and 14% in HISS.", "lab_check": "We found no measured barrier or rate that is known to be this defect's, so these values are unchecked. Models of films' anneals and transistors' drift that were built on like calculations have missed their tests against measurements.", "cell": {"atoms": "In24 Ga24 Zn24 O96", "side_Å": 12.92, "film's_density_g/cm³": 5.84}, "site": "cell 8, site 160 (InZn3), an O that was chosen at random, apart from its cell's others", "charges": [{"charge": "+1", "start": {"vacant_O_site_in_the_perfect_film": {"its_metals_(and_how_many_O_each_has)": "Zn at 1.92 Å (4 O), Zn at 1.95 Å (4 O), In at 2.09 Å (6 O), Zn at 2.22 Å (5 O)", "Bader_charge_e": -1.26, "electron's_potential_energy_over_the_mean_at_O_eV": 0.35}, "hydrogen_is": "H on metal", "hydrogen": [{"nearest_O_Å": 2.619, "its_metals": "Zn at 1.70 Å (3 O), Zn at 1.99 Å (3 O), In at 2.07 Å (5 O)", "Bader_charge_e": -0.46}]}, "search": "36 relaxations at neighbouring places, 18 NEBs and 21 saddles", "ionising": "It can give electrons to the conduction band, as it becomes a hydroxyl. In r²SCAN the lowest such way found has its top 1.19 eV over the start. That is only an upper bound, and has no rate, since the band lies well over its true edge at this k-point. That way is lower than any hop that was found at this charge, so in r²SCAN it would probably ionise first.", "hops": [{"hop": "from H on metal to a hydroxyl", "saddles_on_the_way": 2, "H_moves_Å": [2.29], "film's_change": {"furthest_move": "Zn by 0.99 Å", "move_over_0.5_Å": "1 Zn and 2 O", "bonds_broken": "1 In–O and 2 Zn–O", "bonds_made": "3 Zn–O"}, "saddle": {"its_unstable_mode_moves_most": "H", "hydrogen": [{"nearest_O_Å": 1.501, "its_metals": "Zn at 1.70 Å (3 O), In at 1.89 Å (4 O)", "Bader_charge_e": -0.12}], "atoms_within_3.5_Å_of_the_moving_H_xyz": "H 0.00 0.00 0.00; O -0.80 -1.27 0.04; Zn -0.35 1.66 0.02; In 1.83 -0.30 0.35; Zn -1.56 -1.16 -1.70; Ga -1.97 -1.62 1.37; O -2.17 1.84 -0.57; O 1.58 0.36 2.47; O 2.31 -1.20 -1.67; O -0.56 2.50 1.76; O -0.28 -0.94 -3.10; O 0.27 2.93 -1.41; O 2.09 -2.19 1.22; Zn 1.31 1.79 -2.59; Ga 0.37 1.62 3.06", "imaginary_wavenumber_cm⁻¹": 902}, "end": {"hydrogen_is": "a hydroxyl", "hydrogen": [{"nearest_O_Å": 0.986, "next_O_Å": 2.88, "between_those_O_Å": 3.24, "nearest_O's_metals": "Ga at 1.85 Å (4 O), Zn at 1.96 Å (4 O)", "Bader_charge_e": 0.5}], "trapped_electrons": {"of_the_highest_filled_level": "In with 4 O has 18% (and gains 0.70 e), Zn with 3 O has 15% (and gains 0.38 e)", "closest_of_those_metals": "In–Zn at 2.73 Å, against 3.06 in the perfect film"}}, "end_over_the_start_eV": {"r²SCAN": 0.5, "HSE06": 0.43, "DD-PBE0": 0.44, "HISS": 0.54, "HSE06, relaxed": 0.43}, "barrier_eV": {"r²SCAN": 1.26, "HSE06": 1.27, "DD-PBE0": 1.29, "HISS": 1.37, "HSE06, relaxed": 1.27}, "barrier's_range_across_methods": {"eV": 0.11, "percent_of_their_mean": 9}, "zero-point_change_eV": -0.03, "rates": {"100 °C": {"prefactor_THz": 34.0, "log10_of_the_rate_per_second": {"r²SCAN": -3.5, "HSE06": -3.7, "DD-PBE0": -3.9, "HISS": -5.0, "HSE06, relaxed": -3.7}, "range_in_decades": 1.5, "H's_rate_over_D's": 2.0}, "250 °C": {"prefactor_THz": 23.0, "log10_of_the_rate_per_second": {"r²SCAN": 1.2, "HSE06": 1.1, "DD-PBE0": 0.9, "HISS": 0.1, "HSE06, relaxed": 1.1}, "range_in_decades": 1.1, "H's_rate_over_D's": 1.7}, "400 °C": {"prefactor_THz": 20.0, "log10_of_the_rate_per_second": {"r²SCAN": 3.9, "HSE06": 3.8, "DD-PBE0": 3.6, "HISS": 3.0, "HSE06, relaxed": 3.8}, "range_in_decades": 0.8, "H's_rate_over_D's": 1.5}}}, {"hop": "H moves among the metals", "saddles_on_the_way": 2, "H_moves_Å": [3.17], "film's_change": {"furthest_move": "O by 2.39 Å", "move_over_0.5_Å": "3 O and 3 Zn", "bonds_broken": "1 In–O and 2 Zn–O", "bonds_made": "1 In–O and 3 Zn–O"}, "saddle": {"its_unstable_mode_moves_most": "H", "hydrogen": [{"nearest_O_Å": 2.233, "its_metals": "Zn at 1.60 Å (3 O), In at 2.17 Å (5 O)", "Bader_charge_e": -0.43}], "atoms_within_3.5_Å_of_the_moving_H_xyz": "H 0.00 0.00 0.00; Zn -0.33 1.39 -0.71; In 2.03 -0.33 -0.67; O -0.07 -1.97 -1.04; Ga -1.41 -1.79 0.24; O 2.04 0.38 1.44; O -0.14 2.56 0.83; Ga 0.75 1.56 2.08; O 1.39 1.59 -1.78; O -0.72 -2.11 1.93; O -2.90 -0.65 0.32; O -1.89 1.86 -1.59; Zn -1.01 -1.47 -2.66; O 2.47 -2.18 0.23; O -0.41 0.72 3.24; Zn -3.13 0.41 -1.34", "imaginary_wavenumber_cm⁻¹": 103}, "end": {"hydrogen_is": "H on metal", "hydrogen": [{"nearest_O_Å": 2.417, "its_metals": "Zn at 1.67 Å (3 O), Ga at 1.78 Å (4 O)", "Bader_charge_e": -0.46}]}, "end_over_the_start_eV": {"r²SCAN": 1.13, "HSE06": 1.19, "DD-PBE0": 1.2, "HISS": 1.34, "HSE06, relaxed": 1.19}, "barrier_eV": {"r²SCAN": 1.48, "HSE06": 1.51, "DD-PBE0": 1.51, "HISS": 1.58, "HSE06, relaxed": 1.52}, "barrier's_range_across_methods": {"eV": 0.11, "percent_of_their_mean": 7}, "zero-point_change_eV": -0.01, "rates": {"100 °C": {"prefactor_THz": 3.0, "log10_of_the_rate_per_second": {"r²SCAN": -7.5, "HSE06": -8.0, "DD-PBE0": -8.0, "HISS": -8.9, "HSE06, relaxed": -8.1}, "range_in_decades": 1.4, "H's_rate_over_D's": 0.9}, "250 °C": {"prefactor_THz": 3.1, "log10_of_the_rate_per_second": {"r²SCAN": -1.7, "HSE06": -2.1, "DD-PBE0": -2.1, "HISS": -2.8, "HSE06, relaxed": -2.2}, "range_in_decades": 1.0, "H's_rate_over_D's": 1.0}, "400 °C": {"prefactor_THz": 3.2, "log10_of_the_rate_per_second": {"r²SCAN": 1.4, "HSE06": 1.2, "DD-PBE0": 1.2, "HISS": 0.6, "HSE06, relaxed": 1.1}, "range_in_decades": 0.8, "H's_rate_over_D's": 1.0}}}, {"hop": "from H on metal to a hydroxyl", "saddles_on_the_way": 1, "H_moves_Å": [2.79], "film's_change": {"furthest_move": "Zn by 0.89 Å", "move_over_0.5_Å": "1 Zn", "bonds_broken": "1 Zn–O", "bonds_made": "1 Zn–O"}, "saddle": {"its_unstable_mode_moves_most": "H", "hydrogen": [{"nearest_O_Å": 1.459, "its_metals": "Zn at 1.74 Å (2 O), Zn at 1.78 Å (3 O), Zn at 2.24 Å (4 O)", "Bader_charge_e": -0.11}], "atoms_within_3.5_Å_of_the_moving_H_xyz": "H 0.00 0.00 0.00; O -0.19 1.38 -0.45; Zn 0.90 -0.96 -1.14; Zn -0.89 -0.83 1.30; Zn 1.33 1.68 0.64; O -2.61 -0.32 0.70; O -0.24 -0.74 -2.68; In -2.52 1.52 -0.23; O -0.97 0.13 3.00; O 2.81 -0.92 -1.41; Zn -0.17 2.85 -1.89; O -1.01 -2.94 1.46; In 1.34 -2.74 1.65", "imaginary_wavenumber_cm⁻¹": 1180}, "end": {"hydrogen_is": "a hydroxyl", "hydrogen": [{"nearest_O_Å": 0.979, "next_O_Å": 1.86, "between_those_O_Å": 2.84, "nearest_O's_metals": "Zn at 1.94 Å (4 O), Zn at 2.15 Å (4 O), In at 2.42 Å (6 O)", "Bader_charge_e": 0.59}], "trapped_electrons": {"of_the_highest_filled_level": "Zn with 3 O has 15% (and gains 0.41 e), Zn with 3 O has 15% (and gains 0.42 e), In with 5 O has 10% (and gains 0.34 e)", "closest_of_those_metals": "Zn–Zn at 2.76 Å, against 3.25 in the perfect film"}}, "end_over_the_start_eV": {"r²SCAN": 0.18, "HSE06": 0.12, "DD-PBE0": 0.16, "HISS": 0.37, "HSE06, relaxed": 0.11}, "barrier_eV": {"r²SCAN": 1.59, "HSE06": 1.71, "DD-PBE0": 1.76, "HISS": 1.97, "HSE06, relaxed": 1.71}, "barrier's_range_across_methods": {"eV": 0.38, "percent_of_their_mean": 22}, "zero-point_change_eV": -0.08, "rates": {"100 °C": {"prefactor_THz": 1000.0, "log10_of_the_rate_per_second": {"r²SCAN": -6.5, "HSE06": -8.1, "DD-PBE0": -8.8, "HISS": -11.7, "HSE06, relaxed": -8.1}, "range_in_decades": 5.1, "H's_rate_over_D's": 3.0}, "250 °C": {"prefactor_THz": 430.0, "log10_of_the_rate_per_second": {"r²SCAN": -0.7, "HSE06": -1.8, "DD-PBE0": -2.3, "HISS": -4.4, "HSE06, relaxed": -1.9}, "range_in_decades": 3.7, "H's_rate_over_D's": 1.9}, "400 °C": {"prefactor_THz": 310.0, "log10_of_the_rate_per_second": {"r²SCAN": 2.6, "HSE06": 1.7, "DD-PBE0": 1.3, "HISS": -0.3, "HSE06, relaxed": 1.7}, "range_in_decades": 2.8, "H's_rate_over_D's": 1.7}}}]}], "note_on_the_runs": "A run of rough relaxations has up to four, with the time of all and the steps of the longest.", "run_times": ["rough r²SCAN relaxations of a search, in our DFT code, 9 runs (168 atoms): 260 to 557 s each on 8 vCPUs (AMD EPYC).", "rough r²SCAN bands, with their saddles and descents, in our DFT code, 18 runs (168 atoms): 302 to 1,499 s each on 8 vCPUs (AMD EPYC).", "r²SCAN saddle search and single point, in our DFT code, 4 runs (168 atoms): 189 to 273 s each on 8 vCPUs (AMD EPYC).", "single points in HSE06, DD-PBE0, HISS, with the search for lower states, in our DFT code, 6 runs (168 atoms): 38 to 55 s each on one H200.", "HSE06 saddle search and single point, in our DFT code, 3 runs (168 atoms): 27 to 34 s each on one H200.", "r²SCAN relaxation and single point, in our DFT code, 3 runs (168 atoms): 235 to 293 s each on 8 vCPUs (AMD EPYC).", "HSE06 relaxation and single point, in our DFT code, 2 runs (168 atoms): 23 s each on one H200.", "the whole cell's rough r²SCAN force constants, by finite differences, in our DFT code, 4 runs (168 atoms): 171 to 226 s each on one H200.", "HSE06 relaxation and single point, in our DFT code (168 atoms): 24 s on one H100."]}